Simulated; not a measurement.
{"formula": "LaY3Pd4", "space_group": "Pm", "property": "plasma frequency and Fermi velocity", "method": {"name": "r²SCAN", "program": "The DFT code and BoltzTraP2 26.3.1", "known_error": "In our tests on 28 metals, its plasma frequencies missed the measured ones by 13% in the median and were mostly too high, most of all in the magnets Fe and FeSn, at 1.7 and 2.6 times the measured."}, "notes": ["BoltzTraP2 interpolated the bands from 818 irreducible k-points. The sums over the Fermi surface are at 300 K, without spin–orbit coupling. The plasma frequency is Drude's, unscreened. All electrons are taken to have one mean free path λ, which isn't calculated. Correlations that make electrons heavier are left out."], "structure": {"cell": {"a": 5.579, "b": 4.651, "c": 7.102, "beta": 91.31}, "sites": [["La", "1a", 0, 0, 0], ["Y", "1a", 0.2144, 0, 0.5007], ["Y", "1b", 0.4988, 0.5, 0.1356], ["Y", "1b", 0.7098, 0.5, 0.6272], ["Pd", "1a", 0.5107, 0, 0.8549], ["Pd", "1a", 0.6975, 0, 0.3602], ["Pd", "1b", 0.0095, 0.5, 0.2908], ["Pd", "1b", 0.2113, 0.5, 0.7616]], "relaxed_in": "r²SCAN", "starting_structure": "a guess, made by putting other elements into another crystal's structure, and relaxing or resizing it with learned potentials"}, "values": {"plasma_frequency_eV": 3.23, "rms_fermi_velocity_1e5_m_per_s": 3.72, "resistivity_times_mean_free_path_1e-16_ohm_m2": 18.3, "lowest_plasma_frequency_eV": 2.63, "highest_plasma_frequency_eV": 3.71, "resistivity_times_mean_free_path_along_best_axis_1e-16_ohm_m2": 13.9, "resistivity_times_mean_free_path_along_worst_axis_1e-16_ohm_m2": 27.3}, "ground_state": {"method": "r²SCAN", "program": "dft", "energy_above_hull_meV_per_atom": 9, "magnetic_order": "none"}, "notes_on_the_results": {"notes": ["The plasma frequency is 3.71 eV along b, 3.26 at 4° from c and 2.63 at 4° from the normal to the bc plane, with a root mean square of 3.23. On their own k-mesh, these sums have 0.67 states per eV and atom at the Fermi level.", "The resistivity times λ is 13.9 × 10⁻¹⁶ Ω m² along b, 18.0 at 3° from c and 27.3 at 3° from the normal to the bc plane, with a harmonic mean of 18.3."]}, "run_times": {"this_property": ["r²SCAN single point with band energies, 5 runs (8 atoms, 240 k-points): from 15 s (bands at 116 k-points) to 36 s (bands at 818 k-points) on 16 vCPUs (AMD EPYC), summing to 2.0 min.", "BoltzTraP2, band interpolation and Boltzmann transport, 3 runs (8 atoms, 4 bands): from 3 s (116 irreducible k-points) to 6 s (818 irreducible k-points) on 4 vCPUs (AMD EPYC), summing to 12 s.", "Together these used 33 vCPU-minutes."]}}